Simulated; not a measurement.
{"material": "I4₁/amd MoB(001) on F-43m NdPdBi(100)", "family": "metals on semiconductors and insulators", "design": {"substrate": "NdPdBi", "film": "MoB", "fit": 1}, "method": "One abrupt interface between two stoichiometric slabs in vacuum, at 0 K, with the film strained to the substrate. Indices are on the axes of each space group's standard setting. Each crystal was relaxed beforehand in r²SCAN+rVV10 in VASP. The learned potential PET-MAD ranked its faces and endings, and with D3 chose the arrangement, and but for magnetic metals and some other magnets set the film's thinning and inner displacements and each slab's far face, which DFT holds as they are. r²SCAN+rVV10 in our DFT code (PAW, 480 eV, dipole correction) relaxed up to 6 Å on each side of the interface, and the same atoms of each slab alone, for up to three pairs of endings. The values are those of the pair with the highest work of separation less the cost of its two cuts, which is the potential's less what the bare slabs gain in DFT. Band edges are those of the unstrained bulk crystals in HSE06, plus any spin–orbit shift from r²SCAN in VASP, lined up by the atoms' potentials in each slab's middle, and followed to the interface along any field there.", "check_against_measurements": {"summary": "The barriers were compared with published measurements on 249 pairs, whatever face was measured and with a pair's two barriers related by its measured gap, and were 0.45 eV off for electrons and 0.53 for holes (root mean square), with the largest misses on wide gaps. Their differences between two substrates under one metal beat predicting none, though for electrons only narrowly without the gaps of over 5 eV, but those between two metals on one substrate didn't: they were 0.44 eV off against 0.38, though 70% of those measured at 0.2 eV or more had the right sign. The works were compared with those of 62 pairs, mostly from liquid drops on ceramics or glass and then raised by 28% (the median by which the solid metals' calculated surface energies exceed their liquids' measured surface tensions), and were 0.76 J/m² too high on average, most of all on nitrides, SiC and diamond, and their differences were worse than predicting none (1.04 against 0.54 J/m²). The dipole is unchecked. Where two metals' barriers were calculated to differ by 0.65 eV or more, the measured difference was typically a third of that, so a ranking of metals is the calculation's, and may not hold in real contacts. The 25 electron barriers that were calculated at 0.6 eV or less, with 1.5 eV or more for holes, were 0.5 eV too low on average. About a fifth of the library was added after this comparison: most of its magnets, ordered alloys and semimetals, every crystal of over 24 atoms, and those with Pr, Nd or a noble gas. Eleven electron barriers with those metals, seven of them Cr's, were then 0.77 eV off, or 0.43 without Cr on BN, which was 2.2 eV too low. Three more were stopped unfinished.", "properties": {"electron barrier": {"bar": "missed, with an error in a change of substrate of 0.63 eV, against a bar of 0.40 and 1.31 for predicting no change", "least_change_taken_as_resolved": "0.65 eV"}, "hole barrier": {"bar": "missed, with an error in a change of substrate of 0.80 eV, against a bar of 0.40 and 1.71 for predicting no change", "least_change_taken_as_resolved": "0.8 eV"}}, "failed": {"a barrier's change between two metals on one substrate": "an error of 0.44 eV, against a bar of 0.40 and 0.38 for predicting no change", "work of separation": "an error in a change of 1.04 J/m², against a bar of 0.45 and 0.54 for predicting no change"}}, "known_limit": "Against measurements of liquid metals on crystals with a gap, this method's works of separation did worse than predicting no change. They are those of ideal, clean faces, and can be many times the measured ones, above all on diamond, SiC and nitrides.", "warnings": ["Spin–orbit coupling may close or invert NdPdBi's gap, which these edges don't allow for, so they may be out by a few tenths of an eV.", "The 4f electrons of Nd are held in the core, as for a trivalent atom, by pslibrary's PAW files with an added f projector that was set by agreement with VASP.", "In real NdPdBi, 4f levels can lie inside this gap, which may then be narrower, and neither code has them.", "Nothing tests how far the two crystals would react in time, or whether this interface could be grown. Other faces, endings or oxygen contents can give very different values."], "caution": "Some of these results are doubtful; see the notes after them.", "substrate": {"formula": "NdPdBi", "space_group": "F-43m", "lattice_lengths_A": [6.797, 6.797, 6.797], "face": "(100)", "cells_in_the_ending": 2, "outer_planes_before_relaxing": "Pd, Nd₂Bi₂ at 1.7 Å", "on_the_relaxed_bare_face": "each element's outermost atom lies at a depth of 0.0 Å for Pd, 1.2 Å for Bi and 1.3 Å for Nd", "hse06_gap_eV": 0.21, "r2scan_rvv10_gap_without_spin_orbit_coupling_eV": 0.22, "spin_orbit_coupling_included": true, "bare_ionisation_energy_eV": 3.64, "bare_electron_affinity_eV": 3.43}, "film": {"formula": "MoB", "space_group": "I4_1/amd", "lattice_lengths_A": [3.115, 3.115, 16.951], "face": "(001)", "cells_in_the_ending": 1, "outer_planes_before_relaxing": "B, Mo at 0.7 Å, Mo at 2.5 Å", "on_the_relaxed_bare_face": "each element's outermost atom lies at a depth of 0.0 Å for B and 0.4 Å for Mo", "note": "The lattice lengths are the unstrained crystal's, and the bare levels the strained film's.", "bare_work_function_eV": 4.71}, "fit": "5 cells of MoB(001) on 2 of NdPdBi(100), with [120] along [001], in 46.2 Å² and 102 atoms; the film is strained by −2.4% and −2.4% in the plane and +2.3% along its normal", "values": {"electron_barrier_eV": 0.29, "hole_barrier_eV": -0.08, "work_of_separation_J_per_m2": 2.05, "shortest_distance_across_A": 2.17, "interface_dipole_eV": 0.99}, "standard_errors": {"electron_barrier_eV": 0.2, "hole_barrier_eV": 0.2, "interface_dipole_eV": 0.2}, "definitions": {"electron_barrier_eV": "The substrate's conduction edge less the Fermi level.", "hole_barrier_eV": "The Fermi level less the substrate's valence edge.", "work_of_separation_J_per_m2": "The energy to part the interface into two relaxed slabs, with the film still strained.", "shortest_distance_across_A": "The shortest distance between an atom of the substrate and one of the film.", "interface_dipole_eV": "How far joining raises the film's levels against the substrate's, from where a common vacuum level puts them.", "standard_errors": "Rough allowances for tied endings, a field in a slab, charge in r²SCAN's bands or a semimetal's gap on the k-mesh. They aren't statistical, and leave out the method's own error."}, "search": ["the learned potential PET-MAD, with D3's dispersion, relaxed 32 placings, and has a work of separation of 2.25 J/m² for this one", "NdPdBi(100) is made neutral by a partly filled outer plane, and ends, before relaxing and in 2 cells of its face, in Pd, Nd₂Bi₂ at 1.7 Å", "MoB ends, before relaxing and in one cell of its face, in B, Mo at 0.7 Å, Mo at 2.5 Å", "the potential has no spin, and was given La in place of Nd"], "other_endings": [], "bonding": "shortest distance across 2.17 Å (B–Pd, the film's atom first); contacts within 1.17 times their covalent radii and 0.7 Å of both atoms' shortest: B–Pd 4.3 per nm² at 2.17 Å, Mo–Pd 4.3 per nm² at 2.69 Å, B–Nd 4.3 per nm² at 2.78–2.79 Å, Mo–Bi 4.3 per nm² at 3.30–3.31 Å", "structure": {"cell_A": [[4.806, 4.806, 0.0], [-4.806, 4.806, 0.0], [0.0, 0.0, 50.4]], "symbols": "Pd Nd Bi Nd Bi Pd Pd Nd Bi Nd Bi Pd Pd Nd Bi Nd Bi Pd Pd Nd Bi Nd Bi Pd Pd Nd Bi Nd Bi Pd Pd Nd Bi Nd Bi Pd Pd Nd Bi Nd Bi Pd B Mo Mo B B Mo Mo B B Mo Mo B B Mo Mo B B Mo Mo B B Mo Mo B B Mo Mo B B Mo Mo B B Mo Mo B B Mo Mo B B Mo Mo B B Mo Mo B B Mo Mo B B Mo Mo B B Mo Mo B", "substrate_atoms": 42, "positions_from_the_learned_potential_A": [[-0.01, 2.41, 7.22], [-0.01, 9.59, 8.55], [2.34, 7.22, 8.51], [-0.01, 4.85, 8.54], [-2.35, 7.22, 8.51], [2.39, 4.81, 10.28], [-2.41, 4.81, 10.27], [2.4, 2.41, 11.96], [-0.0, 4.81, 11.98], [-2.4, 2.41, 11.96], [4.8, 4.81, 11.98], [-0.0, 2.4, 13.7], [-0.0, 7.21, 13.7], [0.0, 0.0, 15.4], [-2.4, 2.4, 15.4], [0.0, 4.81, 15.4], [2.4, 2.4, 15.4], [2.4, 4.81, 17.1], [-2.4, 4.81, 17.1], [2.4, 2.4, 18.8], [0.0, 4.81, 18.8], [-2.4, 2.4, 18.8], [0.0, 0.0, 18.8], [0.0, 2.4, 20.5], [-0.0, 7.21, 20.5], [0.0, 0.0, 22.2], [-2.4, 2.4, 22.2], [0.0, 4.81, 22.2], [2.4, 2.4, 22.2], [2.4, 4.81, 23.9], [-2.4, 4.81, 23.9], [-2.39, 7.22, 25.63], [0.0, 4.81, 25.65], [-2.41, 2.41, 25.63], [0.0, 0.01, 25.65], [0.01, 2.41, 27.33], [0.01, 7.21, 27.37], [4.56, 4.79, 29.24], [-2.34, 2.4, 28.97], [0.26, 4.83, 29.24], [2.35, 2.42, 28.97], [-2.4, 4.81, 30.18], [-2.88, 3.39, 43.18], [2.89, 6.27, 42.84], [-2.88, 3.39, 40.91], [2.89, 6.27, 40.24], [-1.44, 2.9, 39.18], [-0.48, 0.98, 38.45], [-1.44, 2.91, 36.64], [-0.48, 0.98, 35.92], [-0.95, 4.36, 34.87], [0.0, 2.43, 34.16], [-0.93, 4.31, 32.41], [0.0, 2.42, 31.8], [0.01, 2.43, 43.18], [-3.84, 5.31, 42.84], [0.01, 2.42, 40.91], [-3.84, 5.31, 40.24], [1.45, 1.94, 39.18], [-2.4, 4.83, 38.45], [1.44, 1.94, 36.64], [-2.4, 4.83, 35.9], [1.92, 3.38, 34.92], [-1.94, 6.29, 34.15], [1.95, 3.36, 32.06], [-1.9, 6.22, 31.77], [0.97, 5.31, 43.18], [1.93, 3.39, 42.84], [0.97, 5.31, 40.91], [1.93, 3.39, 40.24], [2.41, 4.83, 39.18], [-1.44, 7.71, 38.45], [2.41, 4.83, 36.66], [-1.44, 7.71, 35.91], [2.9, 6.27, 34.92], [3.81, 4.35, 34.16], [2.86, 6.29, 32.06], [3.87, 4.35, 31.88], [3.85, 4.35, 43.18], [0.0, 7.23, 42.84], [3.85, 4.35, 40.91], [0.0, 7.23, 40.24], [0.48, 8.67, 39.18], [1.45, 6.75, 38.45], [0.48, 8.67, 36.63], [1.45, 6.75, 35.92], [-3.85, 5.29, 34.87], [-2.86, 3.36, 34.15], [-3.88, 5.34, 32.41], [-2.91, 3.43, 31.78], [-1.92, 6.27, 43.18], [-0.96, 4.35, 42.84], [-1.92, 6.27, 40.91], [-0.96, 4.35, 40.24], [-0.48, 5.79, 39.18], [0.48, 3.87, 38.45], [-0.48, 5.79, 36.63], [0.48, 3.87, 35.92], [0.0, 7.23, 34.86], [1.0, 5.3, 34.16], [0.0, 7.23, 32.3], [0.94, 5.3, 31.88]], "relaxed_positions_A": [[-0.01, 2.41, 7.22], [-0.01, 9.59, 8.55], [2.34, 7.22, 8.51], [-0.01, 4.85, 8.54], [-2.35, 7.22, 8.51], [2.39, 4.81, 10.28], [-2.41, 4.81, 10.27], [2.4, 2.41, 11.96], [-0.0, 4.81, 11.98], [-2.4, 2.41, 11.96], [4.8, 4.81, 11.98], [0.0, 2.4, 13.7], [0.0, 7.21, 13.7], [0.0, 0.0, 15.4], [-2.4, 2.4, 15.4], [0.0, 4.81, 15.4], [2.4, 2.4, 15.4], [2.4, 4.81, 17.1], [-2.4, 4.81, 17.1], [2.4, 2.4, 18.8], [0.0, 4.81, 18.8], [-2.4, 2.4, 18.8], [0.0, 0.0, 18.8], [0.0, 2.4, 20.5], [0.0, 7.21, 20.5], [0.0, 0.0, 22.2], [-2.4, 2.4, 22.2], [0.0, 4.81, 22.2], [2.4, 2.4, 22.2], [2.4, 4.81, 23.9], [-2.4, 4.81, 23.9], [-2.39, 7.22, 25.59], [-0.0, 4.8, 25.64], [-2.42, 2.4, 25.59], [0.0, 0.01, 25.64], [0.0, 2.41, 27.3], [0.0, 7.22, 27.3], [4.54, 4.79, 29.16], [-2.35, 2.42, 28.93], [0.26, 4.85, 29.16], [2.35, 2.41, 28.93], [-2.4, 4.82, 30.15], [-2.88, 3.39, 43.13], [2.89, 6.27, 42.79], [-2.88, 3.38, 40.86], [2.89, 6.27, 40.18], [-1.44, 2.9, 39.13], [-0.48, 0.98, 38.4], [-1.44, 2.91, 36.6], [-0.48, 0.98, 35.87], [-0.94, 4.36, 34.82], [0.0, 2.42, 34.12], [-0.92, 4.32, 32.35], [0.0, 2.42, 31.76], [0.01, 2.43, 43.13], [-3.84, 5.31, 42.79], [0.0, 2.42, 40.86], [-3.84, 5.31, 40.18], [1.44, 1.94, 39.13], [-2.4, 4.83, 38.4], [1.45, 1.93, 36.6], [-2.4, 4.83, 35.84], [1.92, 3.38, 34.85], [-1.93, 6.28, 34.1], [1.95, 3.37, 32.06], [-1.9, 6.23, 31.73], [0.97, 5.31, 43.13], [1.93, 3.39, 42.79], [0.97, 5.31, 40.86], [1.93, 3.38, 40.18], [2.41, 4.83, 39.13], [-1.44, 7.71, 38.4], [2.41, 4.83, 36.61], [-1.44, 7.71, 35.85], [2.89, 6.27, 34.85], [3.81, 4.36, 34.11], [2.87, 6.28, 32.06], [3.86, 4.35, 31.82], [3.85, 4.35, 43.13], [0.0, 7.23, 42.79], [3.85, 4.35, 40.86], [0.0, 7.23, 40.18], [0.48, 8.67, 39.13], [1.45, 6.75, 38.4], [0.49, 8.67, 36.59], [1.44, 6.75, 35.85], [-3.86, 5.3, 34.82], [-2.87, 3.37, 34.1], [-3.88, 5.34, 32.35], [-2.9, 3.42, 31.73], [-1.92, 6.27, 43.13], [-0.96, 4.35, 42.79], [-1.92, 6.27, 40.86], [-0.96, 4.35, 40.18], [-0.48, 5.79, 39.13], [0.48, 3.87, 38.4], [-0.48, 5.79, 36.59], [0.49, 3.87, 35.87], [0.0, 7.23, 34.79], [1.0, 5.3, 34.11], [0.0, 7.23, 32.25], [0.95, 5.3, 31.82]], "largest_force_eV_per_A": 0.018}, "notes_on_the_results": {"warnings": ["NdPdBi's bare levels, and so the dipole, are those of its partly filled plane, and may be far from a real surface's. So may the line-up, where the crystals hardly bond.", "The Fermi level has reached r²SCAN's own valence band, whose carriers hold it back, so the barriers are less sure. The edges are read just behind the relaxed atoms.", "A negative barrier's size isn't reliable, since the edges were corrected after the charge had settled, and the k-mesh misses the band's extremum. It means that there is little or no barrier, and that the other is about the gap."]}, "run_times": ["structure search with the learned potential PET-MAD and D3 (102 atoms): 156 s on 16 vCPUs (AMD EPYC).", "r²SCAN+rVV10 potentials and edges of a bulk crystal in our DFT code (3 atoms): 4 s on 16 vCPUs (AMD EPYC).", "HSE06 band edges of a bulk crystal in our DFT code (3 atoms): 20 s on 16 vCPUs (AMD EPYC).", "r²SCAN+rVV10 relaxation of a slab in our DFT code, 3 runs (42 to 102 atoms): 109 to 485 s each on 16 vCPUs (AMD EPYC, Intel Xeon).", "r²SCAN+rVV10 single point of a slab in our DFT code, 3 runs (42 to 102 atoms): 23 to 455 s each on 16 vCPUs (AMD EPYC)."]}